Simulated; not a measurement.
{"formula": "Ta2Mn3Al", "space_group": "P6_3/mmc", "property": "magnetic ground state among collinear orders", "method": {"name": "r²SCAN", "program": "dft", "known_error": "On metals of V to Ni other than oxides and halides in our tests, it told rightly whether a magnet has a net moment or is an antiferromagnet in 82 of 96, made strong magnets' net moments 14% too large on average, and gave moments to 13 of 22 that have no magnetic order. Its competing phases and elements may have used any of our builds. Put on one zero, their energies agreed within 0.13 meV per atom in nine of ten, but about one magnetic run in fifty ended in another state."}, "notes": ["The moments are spins alone, and a site's is that within a sphere whose radius is about 0.4 of its atom's shortest bond.", "The values with spin–orbit coupling rest on a further run, with no atom moved and the spins started along c. All the others leave it out.", "Plain r²SCAN's moments in the antiferromagnetic metals that we tested were about right where the measured ones are large, but 1 to 2 μB too high where those are about 2 μB or less. Plain r²SCAN also gives moments, small or large, to many metals that have no magnetic order."], "caution": "Some of these results are doubtful; see the notes after them.", "structure": {"cell": {"a": 4.94, "c": 8.157}, "sites": [["Ta", "4f", "1/3", "2/3", 0.0657], ["Mn", "6h", 0.8277, 0.6554, 0.25], ["Al", "2a", 0, 0, 0]], "relaxed_in": "r²SCAN", "starting_structure": "a guess, made by putting other elements into another crystal's structure, and relaxing or resizing it with learned potentials"}, "values": {"magnetic_order": "antiferromagnetic", "kind_of_order_is_decided_in_this_method": true, "net_moment_μB_per_formula_unit": 0.0, "site_moments_μB": {"Ta": [0.17, -0.17], "Mn": [2.56, -2.56, 2.52, -2.52]}, "with_spin_orbit": {"sizes_of_spin_moments_μB": {"Ta": 0.16, "Mn": 2.53}}, "without_it_on_the_same_k_points": {"sizes_of_spin_moments_μB": {"Ta": 0.17, "Mn": 2.53}}, "list_of_orders": [{"order": "the ground state's order (spins opposed in 2/3 of the Mn–Mn pairs at 2.39 Å, 2/3 at 2.55 Å, 2/3 at 4.28 Å and 1/3 at 4.34 Å)", "energy_meV_per_magnetic_atom": -150}, {"order": "spins opposed in 2/3 of the Mn–Mn pairs at 2.39 Å, 2/3 at 2.55 Å, 2/3 at 4.28 Å and 2/3 at 4.34 Å", "energy_meV_per_magnetic_atom": -120}, {"order": "spins opposed in 2/3 of the Mn–Mn pairs at 2.39 Å, 2/3 at 2.55 Å, 1/3 at 4.28 Å and 1/3 at 4.34 Å", "energy_meV_per_magnetic_atom": -94}, {"order": "spins opposed in 2/3 of the Mn–Mn pairs at 2.39 Å, none at 2.55 Å, 2/3 at 4.28 Å and all at 4.34 Å", "energy_meV_per_magnetic_atom": -77}, {"order": "parallel spins on Mn with Ta opposed", "energy_meV_per_magnetic_atom": 0}]}, "ground_state": {"method": "r²SCAN", "program": "dft", "energy_above_hull_meV_per_atom": 0}, "notes_on_the_results": {"notes": ["By their coarse meshes of k-points, the list's energies can be several meV off.", "Spins are opposed in 2/3 of the Mn–Mn pairs at 2.39 Å and in 2/3 at 2.55 Å. The spins form alternating (111) layers, 1.2 Å apart.", "This is the lowest state found from 28 collinear starts. The list's distances and energies, per Mn, are from rougher runs with fewer k-points, on one structure close to the final one. With the two compared states relaxed and with the full k-points, this state lies 146 meV per Mn below parallel spins. The list leaves out further states, from −74 up.", "By our own fit to the orders' energies, the couplings compete. So a non-collinear order, which this search leaves out, is likely to be lower.", "In its magnetic order, a distortion strains the crystal by up to 1.6% and shifts atoms by up to 0.04 Å, which is averaged out in the structure that is given."]}}